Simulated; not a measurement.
{"formula": "Ta6PdAu", "space_group": "Pm-3", "property": "orbital make-up of the electronic states", "method": {"name": "r²SCAN, with Löwdin's projections of the states", "program": "our DFT code", "known_error": "In our tests on 61 crystals, our DFT code and VASP agreed within 0.05 eV on a centre and 1 point on a share nine times in ten, but another choice of orbitals often changes a share by 10 to 60% of itself, and typically moves a centre by 0.1 eV, or by 0.3 for an early metal's d and 0.7 for a metal's p."}, "notes": ["Our DFT code projects the states on free atoms' orbitals, made orthogonal by Löwdin's method, and our own script averages over energy, so counts and shares are approximate.", "A shell's centre is the mean energy of the middle 80% of its filled states, over all its element's atoms, and its marks are the means around their 10% and 90% points. Its count includes its share of the bonds, so a formally empty shell has one too.", "Energies are from the Fermi level, and states are counted down to −12 eV, or −17 for Ta 5d. A shell may have gaps between its marks, so its centre is a mean and needn't be a level. Weight in a distant band can pull a mark far out, and the centre too.", "Densities of states are of both spins, and are converged to about 5%, except beside narrow peaks and in dips. Those at the Fermi level are averaged over about 0.1 eV, so beside a steep edge they take in its tail.", "The rest of the states lies in shells that aren't named, such as most elements' outer s, or in no orbital, as between the atoms. Most metals' empty p shells aren't projected on, so their neighbours' counts and shares take in part of that weight.", "These states are calculated without spin–orbit coupling, which would split Au 5d and Ta 5d."], "structure": {"cell": {"a": 5.188}, "sites": [["Ta", "6f", 0.2486, 0, 0.5], ["Pd", "1a", 0, 0, 0], ["Au", "1b", 0.5, 0.5, 0.5]], "relaxed_in": "r²SCAN", "starting_structure": "a guess, made by putting other elements into a structure that a learned potential had relaxed, and scaling its cell"}, "values": {"filled_shells": {"Ta 5d": {"electrons_per_atom": 4.0, "centre_eV": -2.4, "lower_mark_eV": -5.4, "upper_mark_eV": -0.6}, "Pd 4d": {"electrons_per_atom": 9.0, "centre_eV": -4.27, "lower_mark_eV": -5.1, "upper_mark_eV": -2.2}, "Au 5d": {"electrons_per_atom": 9.4, "centre_eV": -6.15, "lower_mark_eV": -6.6, "upper_mark_eV": -4.0}}, "states_at_the_fermi_level_per_eV_per_atom": 1.47, "mean_states_per_eV_per_atom_in_ranges_from_the_fermi_level": {"−1.5 to 0 eV": 0.7, "−0.3 to 0 eV": 0.74, "0 to 0.3 eV": 1.46, "0 to 1.5 eV": 0.77}, "shares_at_the_fermi_level_percent": {"Ta 5d": 82, "Pd 4d": 5, "Au 5d": 3, "the rest": 11}, "states_at_the_fermi_level_per_eV_per_atom_of_its_element": {"Ta 5d": 1.61, "Pd 4d": 0.55, "Au 5d": 0.3}}, "ground_state": {"method": "r²SCAN", "program": "our DFT code", "energy_above_hull_meV_per_atom": 54, "magnetic_order": "none"}, "notes_on_the_results": {"notes": ["Within 1.5 eV of the Fermi level the density of states, per eV and atom and averaged over about 0.1 eV, is highest (1.74) at +0.05 eV. It stays above half of that from −0.13 to +0.47 eV. Within 1.5 eV of the Fermi level it is lowest (0.20) at +1.30 eV."]}, "run_times": {"this_property": ["Our DFT code, r²SCAN single point with density of states (8 atoms, 7×7×7 k-mesh, 13×13×13 k-mesh for the density of states): 25 s on 4 vCPUs (AMD EPYC)."]}}